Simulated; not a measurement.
{"property": "local vibrational modes of a defect", "host": "silicon", "formula": "Si", "defect": "C on a site of Si paired with Zn on a site of Si", "symbol": "C_Si–Zn_Si", "charge": "-1", "space_group_of_the_host": "Fd-3m", "series": ["Local modes of C on a site of Si paired with another defect, in silicon", "Local modes of C_Si–Zn_Si in silicon, by charge", "Local modes of C_Si–Zn_Si(-1) across hosts"], "method": "Every value is calculated by DFT, and not measured, in the plane-wave PAW program VASP 6.6.1, and is in the meta-GGA r²SCAN unless it's under another method's name. The cell has 216 sites, on the lattice of r²SCAN in our DFT code, with one mean-value k-point, a cutoff of 500 eV and the PAW files C_GW_new, Si and Zn_GW. Its charge has a uniform background, and its forces no correction for that. Each run began with a rough one in PBEsol, from neutral atoms, whose mismatch in charge can set off a BRMIX warning there. The form and spin that it starts from were the lowest at this charge in HSE06, in a search of many sites, shapes and spins in our DFT code, on an earlier build, in which this charge is stable for some Fermi levels. That leaves out states whose carrier spreads into the host's bands. Such a search misses a lower form in about 4% of cases. r²SCAN relaxed that start, and moved the light atom (C#1) by ±0.02 Å along three axes. The other force constants began as the perfect supercell's in r²SCAN, with guessed springs for new bonds. Those that a local mode needs were then calculated, by further moves along it, until at least 95% of it lay along calculated moves. That analysis is by our own code. To compare methods, r²SCAN, the screened hybrid HSE06 and the GGAs PBEsol and RPBE were each set to relax the defect in a cell of 64 sites with one k-point, and to move it there along the highest of those modes, up to three (only the highest of a degenerate set), allowing for a small change in their shape. All keep that one lattice. Each method's own would change its values. There is no dispersion term, spin–orbit coupling, temperature or zero-point expansion of the lattice.", "lab_check": "For modes of heavier atoms, r²SCAN passed a check against 45 measured lines in semiconductors, with none in an oxide. It found no mode for one. Its harmonic values of the rest were 2.0% off on average and 9% at worst, and its changes between defects in one host were 8% off, with the right sign in 269 of the 270 that were over 3%. HSE06 was about 2% off, and PBEsol and RPBE 3 to 4% too low. Over both H and heavier atoms, 45 isotope shifts were 4.6% off. Most of the measured lines were read in abstracts, reviews and tables, and no mode in a gap of the host's bands was among them.", "known_error": "In four defects in silicon, a 2×2×2 k-mesh changed the local modes in this cell by at most 1.3%. But it changed the two of H beside Pt by 6% and 25%, and H beside Ag didn't converge on it, so a defect with a deep level and a soft bond can be much further off. Harder PAW files at 950 eV changed 115 defects' modes by 0.5% on average and 7% at most. Moving every atom changed three defects' by at most 0.2%. A mode near a band's edge can count as local in one cell and not in another, and one can be missed if it's weakly localised, above all in a gap, or if it lies mostly on a displaced neighbour. Under 1,000 cm⁻¹ HSE06's values, which come from its forces, are now and then rough. ", "definitions": "A local mode here lies outside the perfect crystal's phonon bands (over 1% above their top, or in a gap and 2.5% clear of them), and has at least 30% of its kinetic energy on the light atoms and their neighbours. The defect's other atoms may have modes of their own, which are given apart, and only where they were calculated and lie over 2% above the bands. The point group is that of the atoms within about 3 Å of the defect, to 0.05 Å. Modes that it makes degenerate are given as one, at their mean, since the cell's shape and its k-points can split them, and can lower the point group too. Wavenumbers are harmonic unless they're called anharmonic, and are for each element's commonest isotope. Whether a mode shows in infrared absorption or Raman scattering isn't calculated. A light atom's force constants and own wavenumbers are with every other atom held, along its three principal axes, and aren't lines of a spectrum. Its quartiles are those of the wavenumbers among which its kinetic energy along that axis is shared once all atoms move. Inside the host's bands these are rough, since they rest mostly on the perfect crystal's force constants, and are no sharp lines. A small v is a vacancy.", "structure_in_r²SCAN": {"shape": "One Zn lies 0.45 Å from a 4-fold site of Si, with 1 C at 2.12 Å and 3 Si at 2.41 to 2.49 Å. One C lies on a 4-fold site of Si, with 3 Si at 1.94 Å and 1 Zn at 2.12 Å. Those two atoms are 2.12 Å apart.", "point_group": "Cs, but within 0.15 Å of C3v", "atoms_Å": {"C#1": "0.000 0.000 0.000", "Si#2": "1.232 1.062 -1.060", "Si#3": "-1.072 -1.227 -1.061", "Si#4": "-1.070 1.062 1.228", "Zn#5": "1.188 -1.240 1.248"}, "largest_force_left_eV/Å": 0.01}, "electrons_in_r²SCAN": {"net_spin_μB": 1, "moments_in_the_atoms'_spheres_μB": {"Zn#5": 0.06}, "least_gap_within_one_spin_at_the_k_point_eV": 0.34, "energies_of_other_net_spins_above_it_unrelaxed_with_64_sites_and_one_k_point_eV": {"3 μB": 1.21}}, "top_of_the_host's_phonon_bands_in_r²SCAN": "519 cm⁻¹, from the force constants of a perfect cell of 216 sites.", "local_modes": [{"r²SCAN_wavenumber_cm⁻¹": 670, "degeneracy": 1, "lies": "29% above the host's phonon bands", "shares_of_its_kinetic_energy": {"C#1": 0.81, "Si#2": 0.12, "Si#3": 0.04, "Si#4": 0.03}, "moves_for_a_longest_of_1": {"C#1": "-0.81 -0.44 0.39", "Si#2": "0.16 0.13 -0.13", "Si#3": "0.11 0.08 0.03", "Si#4": "0.10 -0.02 -0.07"}, "changes_of_bonds_with_those_moves": {"C#1–Si#2": 1.22, "C#1–Si#3": -0.64, "C#1–Si#4": -0.56}, "direction_of_C#1's_move": "19° from a ⟨111⟩ direction", "isotopes_in_r²SCAN": [{"change": "¹³C in place of ¹²C at C#1", "wavenumber_cm⁻¹": 648, "shift_cm⁻¹": -21.1}, {"change": "³⁰Si in place of ²⁸Si at Si#2", "wavenumber_cm⁻¹": 667, "shift_cm⁻¹": -2.5}], "by_method_with_64_sites_and_one_k_point_cm⁻¹": {"r²SCAN": 639, "HSE06": 659, "PBEsol": 638, "RPBE": 640}, "methods'_range_as_%_of_their_mean": 3.3}, {"r²SCAN_wavenumber_cm⁻¹": 660, "degeneracy": 1, "lies": "27% above the host's phonon bands", "shares_of_its_kinetic_energy": {"C#1": 0.8, "Si#4": 0.09, "Si#3": 0.09}, "moves_for_a_longest_of_1": {"C#1": "0.03 -0.69 -0.72", "Si#2": "-0.01 0.05 0.06", "Si#3": "0.09 0.13 0.14", "Si#4": "-0.10 0.14 0.14"}, "changes_of_bonds_with_those_moves": {"C#1–Si#3": -1.02, "C#1–Si#4": 1.07}, "direction_of_C#1's_move": "2° from a ⟨110⟩ direction", "isotopes_in_r²SCAN": [{"change": "¹³C in place of ¹²C at C#1", "wavenumber_cm⁻¹": 639, "shift_cm⁻¹": -20.6}], "by_method_with_64_sites_and_one_k_point_cm⁻¹": {"r²SCAN": 647, "HSE06": 672, "PBEsol": 653, "RPBE": 648}, "methods'_range_as_%_of_their_mean": 3.7}, {"r²SCAN_wavenumber_cm⁻¹": 529, "degeneracy": 1, "lies": "2% above the host's phonon bands", "shares_of_its_kinetic_energy": {"C#1": 0.62, "Si#4": 0.06, "Si#3": 0.06, "Si#2": 0.06}, "moves_for_a_longest_of_1": {"C#1": "-0.59 0.57 -0.57", "Si#2": "0.02 -0.14 0.14", "Si#3": "0.15 -0.02 0.15", "Si#4": "0.15 -0.15 0.02", "Zn#5": "0.03 -0.03 0.03"}, "changes_of_bonds_with_those_moves": {"C#1–Si#2": -0.4, "C#1–Si#3": -0.42, "C#1–Si#4": -0.43, "C#1–Zn#5": 1.05}, "direction_of_C#1's_move": "1° from a ⟨111⟩ direction", "isotopes_in_r²SCAN": [{"change": "¹³C in place of ¹²C at C#1", "no_value": "It then mixes with other modes, or no longer counts as local."}], "by_method_with_64_sites_and_one_k_point_cm⁻¹": {"r²SCAN": 535, "HSE06": 547, "PBEsol": 530, "RPBE": 531}, "methods'_range_as_%_of_their_mean": 3.3}], "light_atoms_in_r²SCAN": [{"atom": "C#1", "neighbours_Å": {"Si#2": 1.942, "Si#3": 1.944, "Si#4": 1.944, "Zn#5": 2.123}, "principal_axes": [{"axis": "0.81 0.45 -0.39", "force_constant_eV/Å²": 16.7, "own_wavenumber_cm⁻¹": 615, "quartiles_cm⁻¹": [670, 670, 670]}, {"axis": "-0.03 0.69 0.73", "force_constant_eV/Å²": 16.1, "own_wavenumber_cm⁻¹": 604, "quartiles_cm⁻¹": [660, 660, 660]}, {"axis": "-0.59 0.57 -0.57", "force_constant_eV/Å²": 10.6, "own_wavenumber_cm⁻¹": 489, "quartiles_cm⁻¹": [470, 530, 530]}]}], "bonds_by_method_with_64_sites_and_one_k_point_Å": {"mean from C#1 to Si#2, Si#3 and Si#4": {"r²SCAN": 1.955, "HSE06": 1.949, "PBEsol": 1.95, "RPBE": 1.956}}, "host_crystal": {"primitive_cell_Å": ["0.0000 2.7221 -2.7221", "-2.7221 -2.7221 0.0000", "0.0000 2.7221 2.7221"], "supercell_matrices": {"216 sites": [[-3, -6, -3], [-3, 0, 3], [-3, 0, -3]], "64 sites": [[-2, -4, -2], [-2, 0, 2], [-2, 0, -2]]}}, "run_times": ["r²SCAN relaxation, force constants and local modes, in VASP, in the main cell (216 atoms): 11,753 s on 32 vCPUs (AMD EPYC).", "r²SCAN relaxation and displacements, in VASP, in the small cell (64 atoms): 669 s on 16 vCPUs (AMD EPYC).", "HSE06 relaxation and displacements, in VASP, in the small cell (64 atoms): 1,381 s on 32 vCPUs (AMD EPYC).", "PBEsol relaxation and displacements, in VASP, in the small cell (64 atoms): 371 s on 16 vCPUs (AMD EPYC).", "RPBE relaxation and displacements, in VASP, in the small cell (64 atoms): 363 s on 16 vCPUs (AMD EPYC).", "r²SCAN single point at another spin, in VASP, in the small cell (64 atoms): 81 s on 16 vCPUs (AMD EPYC)."]}